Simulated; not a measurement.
{"reaction": "MoBr4 + Si2H6 → Mo(SiH3)2Br4", "what": "Oxidative addition in the gas: the metal inserts into the Si–SiH3 bond of Si2H6.", "about": "One reaction of two uncharged molecules in the gas. The first is a precursor for atomic layer or chemical vapour deposition, a fragment of one or the product of its earlier exchanges, and the other a co-reactant, etchant, by-product or radical that it may meet. Such reactions run where doses overlap, and are only analogues of those on a surface. The reaction was listed by rule, so the same pair may react faster in another way, and its molecules may never have been made. Each is taken as a monomer, though some, such as BH3 and many of Al's, dimerise. Formulas show which atoms are joined, and no multiple bonds.", "method": {"program": "PySCF 2.15.1, in Gaussian basis sets with density fitting. Elements beyond Kr have scalar-relativistic core potentials, and lighter ones no relativity.", "search": "The learned potential OrbMol-v2 searched each molecule's shapes, conformers and spins. It sought the path from random guesses with the bonds half made, and by drawing the free molecules together, and followed each saddle down on both sides. Isomers of one complex are taken to interconvert freely.", "structures": "The lowest few forms of each molecule and the lowest path's saddles were relaxed in ωB97X-D3(BJ), in def2-TZVP with def2-SVP on C and H. So were that path's intermediates, and the reactants' complex and the deepest one where the potential binds them by over 34 kJ/mol, in one whole spin. That functional also gave the harmonic vibrations (by finite differences), the dipoles, the Mayer bond orders and the Hirshfeld charges, whose free atoms are spherical, spin-restricted Hartree–Fock ones. A structure that is marked as repeated is ωB97X-V's instead, as are its vibrations.", "energies": "Single points on those structures in def2-TZVPD, with no counterpoise correction. ωB97M-V is the main method, and each molecule has the spin that is lowest in it. Open shells are unrestricted, and so is a singlet saddle, pair's complex or molecule with a partly filled d shell, where ωB97X-D3(BJ) finds that lower. Those states were tested for stability only in that functional, from which the others start. The d⁰ molecules of Cr, Ru and Os were tested too, unless a doubt says otherwise, but are taken as open shells only where all four functionals prefer that by 8 kJ/mol or more, since exact exchange favours it. Other singlet molecules are restricted and untested. r²SCAN has no exact exchange, and usually puts barriers too low. Spin–orbit coupling is left out, but for the levels of free O, OH and halogen atoms, which are from separate first-order PBE0 runs in our DFT code.", "thermal_terms": "Ideal gases at 1 bar, of rigid rotors with unscaled harmonic vibrations, each in one conformer. The entropy of modes under about 100 cm⁻¹ is damped by Grimme's formula. All the methods share these terms."}, "known_errors": ["Against measurements on small molecules, ωB97M-V missed three of our five marks. Its reaction enthalpies are off by 7 kJ/mol on average (8%) in 27 cases with no transition metal, which passed, and by 20 (24%) in 14 with one, which missed. Its 16 rates of abstraction are off threefold on average, which passed. Its 12 other rates are off twentyfold, and their changes between like cases by 106%, which missed. The worst are its only two of transition metals: Ti(NMe2)4 with NH3 is ten million times too slow, for no known reason, and Fe(CO)4 with H2, which changes spin, 20,000 times too fast. Its 20 activation energies are off by 7 kJ/mol (42%), which missed. In that order CCSD(T), which lacks that Ti case, is off by 6%, 16%, elevenfold, eightfold and 21%. Four more cases have no calculated rate. Nearly all the rates are of silanes and germanes, and none is of Mo, W, Ru, Rh or Ir, nor of an exchange between centres, a silylation, an addition to an oxo or a transfer of O.", "In 47 random cases with a rate, most of them small, a separate search from other random starts gave one over ten times higher in 1 (2%), by 300,000 times, and over ten times lower in 2.", "DFT refines only the potential's lowest saddle for a stage, unless that fails. "], "molecules": {"MoBr4": {"spin": "triplet", "other_spins_over_it_kJ_mol": {"singlet, as one determinant that mixes spins (⟨S²⟩ is 1.00 in ωB97M-V), so the pure spin's gap can be twice this": {"ωB97M-V": 33.7, "PW6B95-D3(BJ)": 31.6, "PBE0-D3(BJ)": 34.6, "r²SCAN-D4": 41.5}}, "charges_e": ["Mo +0.49"], "dipole_D": 0.0, "symmetry_number": 12}, "Si2H6": {"spin": "singlet", "reacting_bonds": ["Si–Si 2.33 Å, order 0.95"], "charges_e": ["Si +0.20"], "dipole_D": 0.0, "symmetry_number": 6}, "Mo(SiH3)2Br4": {"spin": "singlet", "reacting_bonds": ["Mo–Si 2.55 Å, order 0.81"], "charges_e": ["Mo +0.43"], "dipole_D": 0.22, "symmetry_number": 2}}, "the_parted_bond_in_the_product": "Si–Si 2.93 Å, order 0.10", "reaction_enthalpy_at_298_K_kJ_mol": {"ωB97M-V": 110.8, "PW6B95-D3(BJ)": 86.6, "PBE0-D3(BJ)": 101.6, "r²SCAN-D4": 113.7, "range": "27.1 kJ/mol, 26% of their mean size", "signs": "agree"}, "of_which_zero_point_kJ_mol": 13.3, "reaction_entropy_at_298_K_J_mol_K": -182.5, "ωB97M-V_reaction_free_energy_at_1_bar_kJ_mol": {"100 °C": 178.8, "200 °C": 196.6, "300 °C": 214.2, "400 °C": 231.5}, "paths": [{"whole_spin": "singlet", "tries": 192, "path": "The lowest found, which DFT didn't confirm whole, so it has no rate. A lower one may exist.", "stages": [{"no_barrier": "On the potential the free reactants can fall together into an intermediate with both the old and the new bonds with no barrier. ωB97X-D3(BJ) single points at 24 places on that approach, from +31 to +6 kJ/mol over those molecules in their lowest spins, show none over 4 kJ/mol, though one between two of them wouldn't show, and that functional and basis tend to bind more than ωB97M-V does."}, {"repeated": "So it was repeated in ωB97X-V, which gave any structure and vibrations here.", "no_saddle_in_DFT": "The potential has one between an intermediate with both the old and the new bonds and the product. DFT converged one from it, but its descents didn't reach those minima.", "electronic_energy_of_the_potentials_saddle_over_the_free_reactants_kJ_mol": {"ωB97M-V": 100.6, "PW6B95-D3(BJ)": 77.6, "PBE0-D3(BJ)": 89.0, "r²SCAN-D4": 95.0, "range": "23.0 kJ/mol, 25% of their mean size", "signs": "agree"}}]}, {"whole_spin": "triplet", "tries": 240, "path": "None was found, which doesn't show that the reaction is slow.", "lowest_complexes_found": [{"what": "the reactants' complex", "enthalpy_over_the_free_reactants_at_298_K_kJ_mol": {"ωB97M-V": -11.2, "PW6B95-D3(BJ)": -16.8, "PBE0-D3(BJ)": -15.4, "r²SCAN-D4": -3.1, "range": "13.7 kJ/mol, 118% of their mean size", "signs": "agree"}, "entropy_at_298_K_J_mol_K": -142.2, "parting": ["Si–Si 2.33 Å, order 0.92"], "forming": ["Mo–Si 4.03 Å, order 0.00", "Mo–Si 3.17 Å, order 0.19"], "other_bonds_between_the_two": ["Mo–H 1.96 Å, order 0.25"], "charge_on_the_first_reactants_atoms_e": -0.01, "spin_on_them": 1.97}]}], "run_times": ["search over shapes, conformers and spins, with the learned potential OrbMol-v2, 3 runs (5 to 13 atoms): 16 to 49 s each on 4 vCPUs (AMD EPYC, Intel Xeon).", "ωB97X-D3(BJ) relaxations and vibrations, and single points in four functionals, in PySCF, 2 runs (5 to 13 atoms): 2,152 to 6,673 s each on 16 vCPUs (AMD EPYC, Intel Xeon).", "ωB97X-D3(BJ) relaxations and vibrations, and single points in four functionals, in PySCF (8 atoms): 60 s on 4 vCPUs (AMD EPYC).", "search for a reaction's path, with the learned potential OrbMol-v2, 4 runs (13 atoms): 267 to 550 s each on 16 vCPUs (AMD EPYC, Intel Xeon).", "ωB97X-D3(BJ) single points along a path, in PySCF (13 atoms): 3,857 s on 16 vCPUs (AMD EPYC).", "ωB97X-D3(BJ) saddle search and vibrations, and single points in four functionals, in PySCF (13 atoms): 6,715 s on 16 vCPUs (AMD EPYC).", "ωB97X-V saddle search and vibrations, and single points in four functionals, in PySCF (13 atoms): 7,523 s on 32 vCPUs (AMD EPYC).", "ωB97X-D3(BJ) relaxation of a complex, its vibrations, and single points in four functionals, in PySCF (13 atoms): 4,192 s on 16 vCPUs (AMD EPYC)."]}